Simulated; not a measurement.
{"material": "Pnma Ba₅P₄(010) on R-3m KSmS₂(10-14)", "family": "junctions of semiconductors and insulators", "design": {"substrate": "KSmS2", "film": "Ba5P4", "fit": 1}, "method": "Our DFT code. r²SCAN+rVV10 with PAW at 480 eV and a dipole correction, on two stoichiometric slabs that meet at one interface, in vacuum. A metal's slab is about 12 Å thick, and another's about 18 to 22 Å, or less in the densest crystals. The learned potential PET-MAD, with D3, thins the strained film, relaxes each slab's far face, and searches the placings of a few stored endings. It moves a magnetic metal, and some other magnets, only as a whole, and those thin as a usual metal does. For up to three pairs of endings, DFT then relaxes up to 6 Å on each side of the interface, with the rest of the film rigid, and the same atoms of each slab alone. The values are those of the pair with the highest work of separation less the cost of its two cuts, which is the potential's less what the bare slabs gain in DFT. Band edges are the unstrained bulk crystals' in HSE06, plus spin–orbit shifts from r²SCAN in VASP where an element is as heavy as Cu (in a magnet, only with Se, Br, Te or I). They are lined up by the atoms' potentials in each slab's middle, and followed to the interface along any field there. Where a metal's carriers enter r²SCAN's own bands, they are read just behind the relaxed atoms. The crystals were relaxed once beforehand in VASP's r²SCAN+rVV10, and PET-MAD ranked their faces.", "check_against_measurements": {"summary": "The valence offsets were compared with published measurements on 103 pairs, whatever face was measured, and the conduction offsets on 40, many of them derived from measured gaps. They were 0.91 and 0.93 eV off (root mean square). Half of the valence offsets were within 0.38 eV, but 19 missed by over 1 eV, and the worst by 3.9 eV. Sorted afterwards, those with a face that is said to be made neutral by a partly filled plane, or with a warning of a field, did no better than predicting no change, and those with a gap of over 6 eV were about 1.2 eV off. The work and the dipole are unchecked. About a fifth of the library was added after this comparison: most of its magnets, ordered alloys and semimetals, every crystal of over 24 atoms, and those with Pr, Nd or a noble gas.", "properties": {"valence offset": {"bar": "missed, with a mean error in a change of 0.92 eV, against a bar of 0.35 and 1.76 for predicting no change", "least_change_taken_as_resolved": "0.95 eV"}, "conduction offset": {"bar": "missed, with a mean error in a change of 0.70 eV, against a bar of 0.35 and 1.42 for predicting no change", "least_change_taken_as_resolved": "0.95 eV"}}}, "known_limit": "Where our DFT code holds a lanthanide's 4f shell in the core, it uses pslibrary's PAW files with an added f projector. That projector was set by agreement with VASP, so a repeat in VASP isn't wholly independent.", "no_result": "The band edges of bulk Ba₅P₄ couldn't be calculated, so no DFT was run on the interface. The electrons did not reach self-consistency.", "run_times": ["structure search with the learned potential PET-MAD and D3 (110 atoms): 128 s on 16 vCPUs (AMD EPYC).", "r²SCAN+rVV10 potentials and edges of a bulk crystal in our DFT code, 2 runs (4 to 36 atoms): 5 to 35 s each on 16 vCPUs (AMD EPYC, Intel Xeon).", "HSE06 band edges of a bulk crystal in our DFT code (4 atoms): 26 s on 16 vCPUs (Intel Xeon).", "HSE06 band edges of a bulk crystal in our DFT code (36 atoms): 22 s on 60 vCPUs (AMD EPYC)."]}